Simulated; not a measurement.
{"formula": "NaCm(SeO4)2", "space_group": "P-1", "property": "effective masses", "method": {"name": "r²SCAN without spin–orbit coupling or phonons, as the bare bands' conductivity masses, averaged over each edge's carriers at 300 K", "program": "The DFT code and BoltzTraP2 26.3.1"}, "notes": ["A carrier's mass is the harmonic mean over directions.", "The distance to the next band is the least at one k-point, among the states within 0.1 eV of the edge.", "The moments are held in their order, which a real crystal may have lost at 300 K. Another order, even of nearly the same energy, can halve or double a heavy mass.", "In reality an actinide's 5f bands are much changed by spin–orbit coupling and by correlation, which are left out, so the figures for any edge that is made of them are only a rough guide.", "Coordinates of k are in the reciprocal axes of the conventional cell.", "The remaining notes are on the crystal's structure and ground state.", "Nearly all the compounds of Cm from which the hull is built are copies of like elements' compounds, so a missing competing phase is likelier than usual.", "The gap in r²SCAN is typically 20 to 30% too narrow, by our tests.", "With spin–orbit coupling a gap in r²SCAN is usually too narrow, so it needn't be nearer the real one than the gap without.", "r²SCAN can choose the wrong magnetic order, or give one to a crystal that really has none."], "caution": "Some of these results are doubtful; see the notes after them.", "structure": {"cell": {"a": 6.58, "b": 7.08, "c": 7.319, "alpha": 80.62, "beta": 83.31, "gamma": 89.51}, "sites": [["Na", "2i", 0.0728, 0.1912, 0.221], ["Cm", "2i", 0.3546, 0.6937, 0.3025], ["Se", "2i", 0.134, 0.3133, 0.7164], ["Se", "2i", 0.4282, 0.7844, 0.789], ["O", "2i", 0.0071, 0.8547, 0.3407], ["O", "2i", 0.0342, 0.5156, 0.2641], ["O", "2i", 0.2562, 0.2415, 0.8966], ["O", "2i", 0.2748, 0.794, 0.9815], ["O", "2i", 0.2842, 0.7859, 0.6197], ["O", "2i", 0.3241, 0.3863, 0.5492], ["O", "2i", 0.4099, 0.0335, 0.2596], ["O", "2i", 0.4333, 0.4086, 0.1821]], "relaxed_in": "r²SCAN", "starting_structure": "a guess, made by putting other elements into another crystal's structure, with its cell estimated from like compounds, by learned potentials and a fit to DFT's volumes"}, "values": {"electron_mass_mₑ": 0.55, "electron_masses_by_direction_mₑ": {"at 21° from [110]": 0.5, "at 7° from c": 0.57, "at 15° from [1−10]": 0.6}, "electron_density_of_states_mass_mₑ": 0.54, "effective_density_of_conduction_states_at_300_K_per_cm3": 9.9e+18, "conduction_bottom_at": "Γ", "distance_to_the_next_conduction_band_of_its_spin_eV": 0.51, "hole_mass_mₑ": 14, "hole_masses_by_direction_mₑ": {"at 17° from c": 7.0, "at 20° from the normal to the ac plane": 20, "at 10° from a": 43}, "hole_density_of_states_mass_mₑ": 15, "effective_density_of_valence_states_at_300_K_per_cm3": 1.5e+21, "valence_top_at": "zone-boundary point k = (0.5, 0, 0)", "distance_to_the_next_valence_band_of_its_spin_eV": 0.01}, "ground_state": {"method": "r²SCAN", "program": "dft", "energy_above_hull_meV_per_atom": 0, "magnetic_order": "antiferromagnetic", "kind_of_order_is_decided_in_this_method": false}, "notes_on_the_results": {"notes": ["The valence band comes within 0.02 eV of its top at Γ too.", "HSE06 puts the valence top at zone-boundary point k = (0, 0.5, 0), so the holes' masses may differ from these.", "The remaining notes are on the crystal's structure and ground state.", "The magnetic order is undecided, since the lowest states are too close to rank with confidence.", "The gap depends on the order: in r²SCAN and on the same k-points, another state, with a net moment of 7.0 μB per formula unit, has a gap that is 0.15 eV narrower."], "on_the_method": {"known_error": "We have no test on magnets or on bands as narrow as its holes', whose masses depend strongly on the functional, and whose real carriers often hop as small polarons."}}, "run_times": {"this_property": ["r²SCAN single point with band energies, 5 runs (24 atoms, 120 k-points, spin-polarised): from 82 s (bands at 85 k-points) to 4.3 min (bands at 237 k-points) on 16 vCPUs, summing to 14 min.", "BoltzTraP2, band interpolation and Boltzmann transport (24 atoms, 16 bands, 588 irreducible k-points): 10 s on 4 vCPUs (AMD EPYC).", "Together these used 3.8 vCPU-hours."]}}